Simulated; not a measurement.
{"series": "Al2Ca (C15) with any excess held in solution", "what_changes": "the composition", "about": "These values are gathered from the members' own records, and the series may have further members that aren't given here. A pair of members is compared in the methods that have both. The methods disagree on it if two put it in opposite orders, each by more than any stated margin, and it's otherwise too close to tell if one is within that margin. Signs are counted likewise. A percentage is null where the mean size is within the margin. Agreement between methods doesn't show that they're right.", "quantities": [{"quantity": "the activation energy for carrying Al through the bulk, in the direction where it's least, in eV", "methods_and_checks": ["Plane-wave DFT, on the structures of each member's meta-GGA, which began from a learned potential's search. PBEsol and RPBE are single points. An activation energy is the slope of the net transport's Arrhenius plot at 300 °C, with dilute defects in equilibrium, and includes their formation. In a compound a tracer's can be lower. This method missed its lab check. The main method differed from the measured values of 12 energies of vacancies' formation and migration by 12% on average; 5 elements' activation energies of self-diffusion by 3% on average; 5 elements' diffusion coefficients at high temperatures by a factor of 6.9 on average (all too low); 7 tracers' activation energies in compounds by 27% on average (5 too high); and 4 tracers' diffusion coefficients in compounds by a factor of 110 on average (all too low). Those are in Al, Co, Cu, Mo, MoSi2, Ni2Si, Ni3Al, NiAl, TiAl and W, and we found no firm value for Ru, Rh or Ir. Only the compounds' tracers were outside our limits. Compounds were taken as exactly stoichiometric, though a slight excess of one element can move their energies by more than these misses."], "members": [{"member": "0.2 at.% more Ca", "r²SCAN": 1.54, "PBEsol": 1.55, "RPBE": 1.37}, {"member": "stoichiometric", "r²SCAN": 2.21, "PBEsol": 2.09, "RPBE": 1.93}, {"member": "0.2 at.% more Al", "r²SCAN": 1.67, "PBEsol": 2.5, "RPBE": 2.17}], "agreement": {"margin": 0.05, "all methods": {"on_each_member's_sign": {"agree": 3, "disagree": 0}, "on_each_pair's_order": {"agree": 2, "disagree": 1}}, "PBEsol against r²SCAN": {"on_each_member's_sign": {"agree": 3, "disagree": 0}, "on_each_pair's_order": {"agree": 2, "disagree": 1}, "mean_difference": 0.24, "mean_absolute_difference_as_percent_of_the_mean_size": 17.7, "mean_absolute_difference_in_changes_between_members_as_percent_of_their_mean_size": 141.8}, "RPBE against r²SCAN": {"on_each_member's_sign": {"agree": 3, "disagree": 0}, "on_each_pair's_order": {"agree": 2, "disagree": 1}, "mean_difference": 0.0167, "mean_absolute_difference_as_percent_of_the_mean_size": 17.5, "mean_absolute_difference_in_changes_between_members_as_percent_of_their_mean_size": 116.4}}}, {"quantity": "the activation energy for carrying Ca through the bulk, in the direction where it's least, in eV", "methods_and_checks": ["Plane-wave DFT, on the structures of each member's meta-GGA, which began from a learned potential's search. PBEsol and RPBE are single points. An activation energy is the slope of the net transport's Arrhenius plot at 300 °C, with dilute defects in equilibrium, and includes their formation. In a compound a tracer's can be lower. This method missed its lab check. The main method differed from the measured values of 12 energies of vacancies' formation and migration by 12% on average; 5 elements' activation energies of self-diffusion by 3% on average; 5 elements' diffusion coefficients at high temperatures by a factor of 6.9 on average (all too low); 7 tracers' activation energies in compounds by 27% on average (5 too high); and 4 tracers' diffusion coefficients in compounds by a factor of 110 on average (all too low). Those are in Al, Co, Cu, Mo, MoSi2, Ni2Si, Ni3Al, NiAl, TiAl and W, and we found no firm value for Ru, Rh or Ir. Only the compounds' tracers were outside our limits. Compounds were taken as exactly stoichiometric, though a slight excess of one element can move their energies by more than these misses."], "members": [{"member": "0.2 at.% more Ca", "r²SCAN": 1.5, "PBEsol": 1.51, "RPBE": 1.33}, {"member": "stoichiometric", "r²SCAN": 2.14, "PBEsol": 2.34, "RPBE": 1.93}, {"member": "0.2 at.% more Al", "r²SCAN": 1.24, "PBEsol": 1.45, "RPBE": 1.14}], "agreement": {"margin": 0.05, "all methods": {"on_each_member's_sign": {"agree": 3, "disagree": 0}, "on_each_pair's_order": {"agree": 3, "disagree": 0}}, "PBEsol against r²SCAN": {"on_each_member's_sign": {"agree": 3, "disagree": 0}, "on_each_pair's_order": {"agree": 3, "disagree": 0}, "mean_difference": 0.14, "mean_absolute_difference_as_percent_of_the_mean_size": 8.6, "mean_absolute_difference_in_changes_between_members_as_percent_of_their_mean_size": 22.2}, "RPBE against r²SCAN": {"on_each_member's_sign": {"agree": 3, "disagree": 0}, "on_each_pair's_order": {"agree": 3, "disagree": 0}, "mean_difference": -0.16, "mean_absolute_difference_as_percent_of_the_mean_size": 9.8, "mean_absolute_difference_in_changes_between_members_as_percent_of_their_mean_size": 12.2}}}, {"quantity": "the activation energy for carrying whole formula units through the bulk, in the direction where it's least, in eV", "methods_and_checks": ["Plane-wave DFT, on the structures of each member's meta-GGA, which began from a learned potential's search. PBEsol and RPBE are single points. An activation energy is the slope of the net transport's Arrhenius plot at 300 °C, with dilute defects in equilibrium, and includes their formation. In a compound a tracer's can be lower. This method missed its lab check. The main method differed from the measured values of 12 energies of vacancies' formation and migration by 12% on average; 5 elements' activation energies of self-diffusion by 3% on average; 5 elements' diffusion coefficients at high temperatures by a factor of 6.9 on average (all too low); 7 tracers' activation energies in compounds by 27% on average (5 too high); and 4 tracers' diffusion coefficients in compounds by a factor of 110 on average (all too low). Those are in Al, Co, Cu, Mo, MoSi2, Ni2Si, Ni3Al, NiAl, TiAl and W, and we found no firm value for Ru, Rh or Ir. Only the compounds' tracers were outside our limits. Compounds were taken as exactly stoichiometric, though a slight excess of one element can move their energies by more than these misses."], "members": [{"member": "0.2 at.% more Ca", "r²SCAN": 1.5, "PBEsol": 1.51, "RPBE": 1.33}, {"member": "stoichiometric", "r²SCAN": 2.16, "PBEsol": 2.34, "RPBE": 1.93}, {"member": "0.2 at.% more Al", "r²SCAN": 1.67, "PBEsol": 2.5, "RPBE": 2.17}], "agreement": {"margin": 0.05, "all methods": {"on_each_member's_sign": {"agree": 3, "disagree": 0}, "on_each_pair's_order": {"agree": 2, "disagree": 1}}, "PBEsol against r²SCAN": {"on_each_member's_sign": {"agree": 3, "disagree": 0}, "on_each_pair's_order": {"agree": 2, "disagree": 1}, "mean_difference": 0.34, "mean_absolute_difference_as_percent_of_the_mean_size": 19.1, "mean_absolute_difference_in_changes_between_members_as_percent_of_their_mean_size": 124.2}, "RPBE against r²SCAN": {"on_each_member's_sign": {"agree": 3, "disagree": 0}, "on_each_pair's_order": {"agree": 2, "disagree": 1}, "mean_difference": 0.0333, "mean_absolute_difference_as_percent_of_the_mean_size": 16.9, "mean_absolute_difference_in_changes_between_members_as_percent_of_their_mean_size": 110.6}}}]}